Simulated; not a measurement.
{"property": "local vibrational modes of a defect", "host": "monoclinic HfO₂", "formula": "HfO2", "defect": "Si on a site of Hf paired with Zr on a site of Hf", "symbol": "Si_Hf–Zr_Hf", "charge": "0", "space_group_of_the_host": "P2_1/c", "series": ["Local modes of Si on a site of Hf paired with another defect, in monoclinic HfO₂", "Local modes of Si_Hf–Zr_Hf in monoclinic HfO₂, by charge", "Local modes of Si_Hf–Zr_Hf(0) across hosts"], "method": "Every value is calculated by DFT, and not measured, in the plane-wave PAW program VASP 6.6.1, and is in the meta-GGA r²SCAN unless it's under another method's name. The cell has 96 sites, on the lattice of r²SCAN in our DFT code, with one mean-value k-point, a cutoff of 500 eV and the PAW files Hf_sv_GW, O_GW_new, Si and Zr_sv_GW. Each run began with a rough one in PBEsol. The form and spin that it starts from were the lowest at this charge in HSE06, in a search of many sites, shapes and spins in our DFT code, on an earlier build, in which this charge is stable for some Fermi levels. That leaves out states whose carrier spreads into the host's bands. Such a search misses a lower form in about 4% of cases. r²SCAN relaxed that start, and moved the light atom (Si#1) by ±0.02 Å along three axes. The other force constants began as the perfect supercell's in r²SCAN, with guessed springs for new bonds. Those that a local mode needs were then calculated, by further moves along it, until at least 95% of it lay along calculated moves. That analysis is by our own code. To compare methods, the screened hybrid HSE06 and the GGAs PBEsol and RPBE were each set to relax the defect in that cell, and to move it there along the highest of those modes, up to three (only the highest of a degenerate set), allowing for a small change in their shape. All keep that one lattice. Each method's own would change its values. There is no dispersion term, spin–orbit coupling, temperature or zero-point expansion of the lattice.", "lab_check": "For modes of heavier atoms, r²SCAN passed a check against 45 measured lines in semiconductors, with none in an oxide. It found no mode for one. Its harmonic values of the rest were 2.0% off on average and 9% at worst, and its changes between defects in one host were 8% off, with the right sign in 269 of the 270 that were over 3%. HSE06 was about 2% off, and PBEsol and RPBE 3 to 4% too low. Over both H and heavier atoms, 45 isotope shifts were 4.6% off. Most of the measured lines were read in abstracts, reviews and tables, and no mode in a gap of the host's bands was among them.", "known_error": "In 95 defects in oxides, nitrides and other crystals with wide gaps, a cell of about twice this size changed local modes by 0.5% on average and 2.6% at most, but for one that relaxed otherwise. A 2×2×2 k-mesh changed those of about 120 defects by 0.2% on average and 3% at most. Harder PAW files at 950 eV changed 115 defects' modes by 0.5% on average and 7% at most. Moving every atom changed three defects' by at most 0.2%. A mode near a band's edge can count as local in one cell and not in another, and one can be missed if it's weakly localised, above all in a gap, or if it lies mostly on a displaced neighbour. Under 1,000 cm⁻¹ HSE06's values, which come from its forces, are now and then rough. ", "definitions": "A local mode here lies outside the perfect crystal's phonon bands (over 1% above their top, or in a gap and 2.5% clear of them), and has at least 30% of its kinetic energy on the light atoms and their neighbours. The defect's other atoms may have modes of their own, which are given apart, and only where they were calculated and lie over 2% above the bands. The point group is that of the atoms within about 3 Å of the defect, to 0.05 Å. Modes that it makes degenerate are given as one, at their mean, since the cell's shape and its k-points can split them, and can lower the point group too. Wavenumbers are harmonic unless they're called anharmonic, and are for each element's commonest isotope. Whether a mode shows in infrared absorption or Raman scattering isn't calculated. A light atom's force constants and own wavenumbers are with every other atom held, along its three principal axes, and aren't lines of a spectrum. Its quartiles are those of the wavenumbers among which its kinetic energy along that axis is shared once all atoms move. Inside the host's bands these are rough, since they rest mostly on the perfect crystal's force constants, and are no sharp lines. A small v is a vacancy.", "notes": ["In the search r²SCAN preferred a somewhat different structure, so in r²SCAN this one may be metastable."], "structure_in_r²SCAN": {"shape": "One Si lies 0.55 Å from a 7-fold site of Hf, with 4 O at 1.64 to 1.72 Å. One Zr lies on a 7-fold site of Hf, with 7 O at 2.02 to 2.37 Å. Those two atoms are 3.65 Å apart.", "point_group": "C1", "atoms_Å": {"Si#1": "0.000 0.000 0.000", "O#2": "1.276 -0.998 0.278", "O#3": "0.577 1.371 -0.736", "O#4": "-1.020 -0.930 -0.983", "O#5": "0.075 0.582 1.617", "Zr#6": "-2.708 -2.436 -0.269"}, "largest_force_left_eV/Å": 0.009}, "electrons_in_r²SCAN": {"net_spin_μB": 0, "least_gap_within_one_spin_at_the_k_point_eV": 4.69, "energies_of_other_net_spins_above_it_unrelaxed_eV": {"2 μB": 4.74}}, "top_of_the_host's_phonon_bands_in_r²SCAN": "820 cm⁻¹, from the force constants of a perfect cell of 144 sites. Those lack the long-range field of the longest longitudinal optical waves, which may lie higher, or in a gap. Without that field a gap among the optical bands can also close, and a mode in it then isn't listed.", "local_modes": [{"r²SCAN_wavenumber_cm⁻¹": 943, "degeneracy": 1, "lies": "15% above the host's phonon bands", "motion": "It mainly stretches O#2–Si#1.", "shares_of_its_kinetic_energy": {"O#2": 0.74, "Si#1": 0.17, "O#5": 0.04}, "moves_for_a_longest_of_1": {"Si#1": "-0.27 0.23 -0.11", "O#2": "0.74 -0.67 0.01", "O#5": "-0.06 0.12 0.19"}, "changes_of_bonds_with_those_moves": {"Si#1–O#2": 1.35, "Si#1–O#3": -0.11, "Si#1–O#5": 0.25}, "isotopes_in_r²SCAN": [{"change": "³⁰Si in place of ²⁸Si at Si#1", "wavenumber_cm⁻¹": 937, "shift_cm⁻¹": -5.2}, {"change": "¹⁸O in place of ¹⁶O at O#2", "wavenumber_cm⁻¹": 904, "shift_cm⁻¹": -38.7}], "by_method_cm⁻¹": {"r²SCAN": 943, "HSE06": 944, "PBEsol": 905, "RPBE": 915}, "methods'_range_as_%_of_their_mean": 4.3}, {"r²SCAN_wavenumber_cm⁻¹": 862, "degeneracy": 1, "lies": "5% above the host's phonon bands, but so near them that the longest longitudinal optical waves, which the cell lacks, may reach it", "motion": "It mainly stretches O#3–Si#1.", "shares_of_its_kinetic_energy": {"O#3": 0.58, "Si#1": 0.24, "O#5": 0.04}, "moves_for_a_longest_of_1": {"Si#1": "-0.14 -0.45 0.12", "O#2": "0.06 -0.05 -0.02", "O#3": "0.29 0.79 -0.55", "O#4": "0.04 0.06 0.02", "O#5": "-0.05 0.12 0.22"}, "changes_of_bonds_with_those_moves": {"Si#1–O#2": -0.11, "Si#1–O#3": 1.47, "Si#1–O#4": -0.33, "Si#1–O#5": 0.29}, "isotopes_in_r²SCAN": [{"change": "³⁰Si in place of ²⁸Si at Si#1", "wavenumber_cm⁻¹": 855, "shift_cm⁻¹": -6.9}, {"change": "¹⁸O in place of ¹⁶O at O#3", "wavenumber_cm⁻¹": 836, "shift_cm⁻¹": -26.3}], "by_method_cm⁻¹": {"r²SCAN": 862, "HSE06": 870, "PBEsol": 824, "RPBE": 827}, "methods'_range_as_%_of_their_mean": 5.4}], "light_atoms_in_r²SCAN": [{"atom": "Si#1", "neighbours_Å": {"O#2": 1.644, "O#3": 1.66, "O#4": 1.695, "O#5": 1.72}, "principal_axes": [{"axis": "0.53 -0.62 0.57", "force_constant_eV/Å²": 39.9, "own_wavenumber_cm⁻¹": 623, "quartiles_cm⁻¹": [380, 540, 780]}, {"axis": "0.49 0.78 0.39", "force_constant_eV/Å²": 37.0, "own_wavenumber_cm⁻¹": 599, "quartiles_cm⁻¹": [340, 540, 760]}, {"axis": "0.69 -0.07 -0.72", "force_constant_eV/Å²": 25.6, "own_wavenumber_cm⁻¹": 499, "quartiles_cm⁻¹": [260, 420, 640]}]}], "bonds_by_method_Å": {"mean from Si#1 to O#2, O#3 and O#4": {"r²SCAN": 1.666, "HSE06": 1.663, "PBEsol": 1.685, "RPBE": 1.687}}, "host_crystal": {"primitive_cell_Å": ["5.1136 0.0000 -0.0068", "0.0000 5.1816 0.0000", "-0.8647 0.0000 5.2237"], "supercell_matrices": {"96 sites": [[0, 0, -2], [2, 0, 1], [-1, -2, 0]]}}, "run_times": ["r²SCAN relaxation, force constants and local modes, in VASP, in the small cell (96 atoms): 3,614 s on 16 vCPUs (AMD EPYC).", "HSE06 relaxation and displacements, in VASP, in the small cell (96 atoms): 7,069 s on 32 vCPUs (Intel Xeon).", "PBEsol relaxation and displacements, in VASP, in the small cell (96 atoms): 1,119 s on 16 vCPUs (AMD EPYC).", "RPBE relaxation and displacements, in VASP, in the small cell (96 atoms): 1,338 s on 16 vCPUs (AMD EPYC).", "r²SCAN single point at another spin, in VASP, in the small cell (96 atoms): 266 s on 32 vCPUs (AMD EPYC)."]}